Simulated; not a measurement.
{"formula": "Ga2GeS4", "space_group": "Cccm", "property": "Bader charges", "method": {"name": "r²SCAN, with Bader's analysis of the density", "program": "our DFT code", "known_error": "In our tests on over 100 crystals, our DFT code's and VASP's mean charges of an element differed by 0.01 e in the median, and by about 0.3 e at most, in perchlorates, where our DFT code's match a calculation with all the electrons."}, "notes": ["A Bader charge is not an oxidation state: in a salt it's usually smaller, and in an alloy it also counts how the atoms share the space.", "Our own script averages the atoms' charges, and gives any maximum of the density on a bond between two like atoms of a non-metal or metalloid to those atoms.", "The remaining notes are on the crystal's structure and ground state.", "The gap in r²SCAN is typically 20 to 30% too narrow, by our tests."], "caution": "The crystal's structure or ground state is in some doubt; see the notes after the results.", "structure": {"cell": {"a": 6.009, "b": 9.912, "c": 9.918}, "sites": [["Ge", "4a", 0, 0, 0.25], ["Ga", "8l", 0.002, 0.2682, 0], ["S", "8k", 0.25, 0.25, 0.1741], ["S", "8l", 0.2237, 0.9224, 0]], "relaxed_in": "r²SCAN", "starting_structure": "a guess, made by putting other elements into a known structure and scaling its cell"}, "values": {"mean_charges_e": {"Ga": 1.31, "Ge": 0.99, "S": -0.9}, "mean_basin_volumes_Å3": {"Ge": 18.9, "Ga": 11.7, "S": 26.0}}, "ground_state": {"method": "r²SCAN", "program": "our DFT code", "energy_above_hull_meV_per_atom": 135, "magnetic_order": "none"}, "notes_on_the_results": {"notes": ["The remaining notes are on the crystal's structure and ground state.", "The crystal's relaxation moved far from the starting structure."]}, "run_times": {"this_property": ["Our DFT code, r²SCAN single point with Bader charges (14 atoms, 144 k-points): 34 s on 4 vCPUs (AMD EPYC)."]}}